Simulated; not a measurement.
{"property": "how strain changes a point defect's energies", "host": "silicon", "formula": "Si", "defect": "an interstitial Al", "symbol": "Al_i", "method": "Plane-wave PAW DFT, in a supercell of 256 sites with one k-point away from Γ, Gaussian smearing of 0.01 eV and no symmetry, at 0 K and without vibrations, dispersion or spin–orbit coupling. Each charge starts from its own lowest site, structure and spin, which a search of many sites, rebonded shapes and random moves had found in r²SCAN and HSE06, without strain. HSE06 relaxed the atoms to 0.005 eV/Å without strain, and to 0.01 at each strain of the series. DD-r²SCAN and r²SCAN each moved the atoms again, without strain. Each method has its own lattice and elastic constants, and its cutoff's middle is 390 eV in HSE06, 450 eV in DD-r²SCAN and 450 eV in r²SCAN. DD-r²SCAN is a dielectric-dependent global hybrid on r²SCAN, whose 8.5% of exact exchange is the inverse of r²SCAN's optical permittivity. G₀W₀ gives only the slope of the host's gap, on r²SCAN's orbitals and lattice and among 6×6×6 k-points, and warned that its gap or screening isn't converged. Each relaxed cell was searched for lower electronic states, with an open shell's net spin held. A strained one starts from the unstrained structure and magnetic order, so another form may come lower under strain. Dipoles come from the stress less the perfect supercell's, averaged over the defect's own symmetry. Charged formation energies have Kumagai and Oba's correction, with r²SCAN's static permittivity and its slope in the strain. Their dipoles take the band edge's own slope, in place of the program's estimated offset.", "known_error": "Against measurements, and as a share of their mean size, HSE06 missed the volumes of 12 dopants in Si, Ge, GaAs and diamond by 20% on average, the pressure shifts of 16 levels in Si, Ge, GaAs and InP by 19%, and the traceless dipoles of 6 defects in Si and diamond by 26%, with every clear sign right. Most of those levels' shifts are largely the band's own. No other host was checked, and so no oxide or nitride.", "definitions": "Strain and stress are positive in tension. The conventional cell's a lies along x and its b in the plane of x and y, and tensors are listed as xx, yy, zz, yz, xz and xy. The elastic dipole is minus the formation energy's slope in the strain, with the atoms' chemical potentials fixed. The relaxation volume is that energy's slope in the pressure, where 1 Å³ is 6.24 meV/GPa. It's the crystal's change of volume at a fixed number of sites. An atom's listed neighbours are only its nearest, and may leave out bonds that are over about a tenth longer. A charged defect's values depend on where its electrons go, and have the Fermi level tied to the valence band's top unless they name the conduction band. Where a strain splits either edge, dipoles and slopes take its mean, while the series takes the highest valence state and the lowest conduction one. Under biaxial strain the crystal is a film on the named plane with a free face, and under uniaxial stress a bar along the named direction with free sides, both by linear elasticity.", "notes": [], "host_crystal": {"space_group": "Fd-3m", "a_b_c_Å": {"HSE06": [5.439, 5.439, 5.439], "DD-r²SCAN": [5.438, 5.438, 5.438], "r²SCAN": [5.444, 5.444, 5.444]}, "volume_per_atom_Å3": {"HSE06": 20.11, "DD-r²SCAN": 20.1, "r²SCAN": 20.17}, "bulk_modulus_GPa": {"HSE06": 98, "DD-r²SCAN": 99, "r²SCAN": 97}, "elastic_constants_in_HSE06_GPa": {"C11": 169, "C12": 63, "C44": 81}, "band_gap_eV": {"HSE06": 1.14, "DD-r²SCAN": 1.13, "r²SCAN": 0.77}, "gap_under_pressure_meV_per_GPa": {"HSE06": -17.8, "DD-r²SCAN": -17.0, "r²SCAN": -17.7, "G₀W₀": -15.4}, "dipole_to_add_per_unit_charge_for_the_conduction_band_in_HSE06_eV": [-1.7, -1.7, -1.7, 0.0, 0.0, 0.0]}, "states": [{"charge": 2, "net_spin_μB": 1, "structure_in_HSE06": {"point_group_within_0.04_Å": "-43m", "in_words": "One Al lies between the sites, with 4 Si at 2.48 Å and 6 Si at 2.77 Å. The largest moments, in μB, are 0.17 on Al.", "nearest_atoms_Å": ["Al 0.00 0.00 0.00", "Si -1.43 -1.43 1.43", "Si -1.43 1.43 -1.43", "Si 1.43 1.43 1.43", "Si 1.43 -1.43 -1.43", "Si 0.00 0.00 2.77", "Si 0.00 -2.77 0.00", "Si 0.00 2.77 0.00", "Si 0.00 0.00 -2.77", "Si 2.77 0.00 0.00", "Si -2.77 0.00 0.00"]}, "Bader_charges_and_volumes_in_HSE06": "Al +1.82 e and 7.3 Å³", "elastic_dipole_eV": {"HSE06": [7.6, 7.6, 7.6, 0.0, 0.0, 0.0], "DD-r²SCAN": [7.5, 7.5, 7.5, 0.0, 0.0, 0.0], "r²SCAN": [7.3, 7.3, 7.3, 0.0, 0.0, 0.0]}, "relaxation_volume_Å3": {"HSE06": 12.4, "DD-r²SCAN": 12.1, "r²SCAN": 12.2}, "relaxation_volume_with_the_Fermi_level_at_the_conduction_band_Å3": {"HSE06": 6.7, "DD-r²SCAN": 6.6, "r²SCAN": 6.5}, "slopes_of_the_formation_energy": {"meV_per_%_of_biaxial_strain": {"(0 0 1)": {"HSE06": -95, "DD-r²SCAN": -94, "r²SCAN": -93}}, "meV_per_%_of_strain_under_uniaxial_stress": {"[1 1 0]": {"HSE06": -45, "DD-r²SCAN": -44, "r²SCAN": -44}}}}, {"charge": 1, "net_spin_μB": 0, "structure_in_HSE06": {"point_group_within_0.04_Å": "-43m", "in_words": "One Al lies between the sites, with 4 Si at 2.49 Å and 6 Si at 2.76 Å.", "nearest_atoms_Å": ["Al 0.00 0.00 0.00", "Si -1.44 -1.44 1.44", "Si -1.44 1.44 -1.44", "Si 1.44 1.44 1.44", "Si 1.44 -1.44 -1.44", "Si 0.00 0.00 2.76", "Si 0.00 -2.76 0.00", "Si 0.00 2.76 0.00", "Si 0.00 0.00 -2.76", "Si 2.76 0.00 0.00", "Si -2.76 0.00 0.00"]}, "Bader_charges_and_volumes_in_HSE06": "Al +1.48 e and 8.8 Å³", "elastic_dipole_eV": {"HSE06": [7.7, 7.7, 7.7, 0.0, 0.0, 0.0], "DD-r²SCAN": [7.4, 7.4, 7.4, 0.0, 0.0, 0.0], "r²SCAN": [7.2, 7.2, 7.2, 0.0, 0.0, 0.0]}, "relaxation_volume_Å3": {"HSE06": 12.6, "DD-r²SCAN": 12.0, "r²SCAN": 11.9}, "relaxation_volume_with_the_Fermi_level_at_the_conduction_band_Å3": {"HSE06": 9.8, "DD-r²SCAN": 9.3, "r²SCAN": 9.1}, "slopes_of_the_formation_energy": {"meV_per_%_of_biaxial_strain": {"(0 0 1)": {"HSE06": -97, "DD-r²SCAN": -94, "r²SCAN": -91}}, "meV_per_%_of_strain_under_uniaxial_stress": {"[1 1 0]": {"HSE06": -45, "DD-r²SCAN": -44, "r²SCAN": -43}}}}], "levels": [{"transition": "(+2/+1)", "notes": ["In r²SCAN it lies outside the gap."], "above_the_valence_band_eV": {"HSE06": 0.19, "DD-r²SCAN": 0.18, "r²SCAN": -0.04}, "growth_of_its_distance_from_the_valence_band_meV_per_GPa": {"HSE06": 1, "DD-r²SCAN": 0, "r²SCAN": -2}, "growth_of_its_distance_from_the_conduction_band_meV_per_GPa": {"HSE06": -19, "DD-r²SCAN": -17, "r²SCAN": -16}}], "agreement_of_the_methods": "Each of the defect's volumes and slopes has 3 methods. Of the 9 that aren't close to zero, they agree on every sign, and their range is a median 5% of the largest size.", "series_in_HSE06": {"hydrostatic_pressure": {"volume_change_%": [-1.5, 0.0, 1.5], "pressure_GPa": [1.52, 0.0, -1.42], "band_gap_eV": [1.109, 1.136, 1.162], "charge_+2": {"change_in_formation_energy_meV": [116, 0, -112], "the_same_at_the_conduction_band_meV": [62, 0, -60], "mean_distance_from_Al_to_its_10_nearest_Si_Å": [2.64, 2.652, 2.665]}, "charge_+1": {"change_in_formation_energy_meV": [117, 0, -115], "the_same_at_the_conduction_band_meV": [90, 0, -89], "mean_distance_from_Al_to_its_10_nearest_Si_Å": [2.638, 2.651, 2.663]}, "(+2/+1)_above_the_valence_band_eV": [0.188, 0.187, 0.184]}, "biaxial_strain_on_(0 0 1)": {"strain_%": [-2.0, -1.0, 0.0, 1.0, 2.0], "stress_GPa": [-3.92, -1.9, 0.0, 1.8, 3.49], "volume_change_per_unit_strain": 1.26, "band_gap_eV": [0.89, 1.015, 1.136, 0.965, 0.799], "rise_of_the_valence_top_beyond_its_mean_slope_meV": [97, 46, 0, 86, 169], "what_spin–orbit_coupling_would_add_to_that_rise_meV": [0, 0, 0, -14, -16], "charge_+2": {"change_in_formation_energy_meV": [372, 184, 0, 73, 135], "the_same_at_the_conduction_band_meV": [-121, -58, 0, -269, -539], "mean_distance_from_Al_to_its_10_nearest_Si_Å": [2.631, 2.642, 2.652, 2.663, 2.673]}, "charge_+1": {"change_in_formation_energy_meV": [264, 136, 0, -18, -52], "the_same_at_the_conduction_band_meV": [18, 15, 0, -189, -389], "mean_distance_from_Al_to_its_10_nearest_Si_Å": [2.63, 2.64, 2.651, 2.661, 2.672]}, "(+2/+1)_above_the_valence_band_eV": [0.079, 0.139, 0.187, 0.096, 0.0]}, "uniaxial_stress_along_[1 1 0]": {"strain_%": [-1.0, 0.0, 1.0], "stress_GPa": [-1.76, 0.0, 1.7], "volume_change_per_unit_strain": 0.59, "band_gap_eV": [1.027, 1.136, 1.048], "rise_of_the_valence_top_beyond_its_mean_slope_meV": [74, 0, 40], "what_spin–orbit_coupling_would_add_to_that_rise_meV": [-13, 0, -5], "charge_+2": {"change_in_formation_energy_meV": [190, 0, 32], "the_same_at_the_conduction_band_meV": [-28, 0, -144], "mean_distance_from_Al_to_its_10_nearest_Si_Å": [2.647, 2.652, 2.657]}, "charge_+1": {"change_in_formation_energy_meV": [115, 0, -11], "the_same_at_the_conduction_band_meV": [6, 0, -99], "mean_distance_from_Al_to_its_10_nearest_Si_Å": [2.646, 2.651, 2.656]}, "(+2/+1)_above_the_valence_band_eV": [0.111, 0.187, 0.143]}}, "run_times": ["HSE06 relaxation and search for lower states of the perfect supercell, in the DFT code (256 atoms): 30 s on one H200.", "HSE06 relaxation and search for lower states, in the DFT code, 2 runs (257 atoms): 33 to 38 s each on one H200.", "HSE06 relaxations and searches for lower states under strain of the perfect supercell, in the DFT code, 2 runs (256 atoms): 59 to 105 s each on one H100.", "HSE06 relaxations and searches for lower states under strain of the perfect supercell, in the DFT code (256 atoms): 61 s on one H200.", "HSE06 relaxations and searches for lower states under strain, in the DFT code, 2 runs (257 atoms): 238 to 241 s each on one H200.", "DD-r²SCAN relaxation and search for lower states of the perfect supercell, in the DFT code (256 atoms): 47 s on one H200.", "DD-r²SCAN relaxation and search for lower states, in the DFT code, 2 runs (257 atoms): 47 to 54 s each on one H200.", "r²SCAN relaxation and search for lower states of the perfect supercell, in the DFT code (256 atoms): 158 s on 16 vCPUs (AMD EPYC).", "r²SCAN relaxation and search for lower states, in the DFT code, 2 runs (257 atoms): 107 to 163 s each on 16 vCPUs (AMD EPYC)."]}